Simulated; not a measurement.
{"property": "local vibrational modes of a defect", "host": "bixbyite Sc₂O₃", "formula": "Sc2O3", "defect": "F on a site of O paired with an interstitial H", "symbol": "F_O–H_i", "charge": "-1", "space_group_of_the_host": "Ia-3", "series": ["Local modes of an interstitial H paired with another defect, in bixbyite Sc₂O₃", "Local modes of F_O–H_i in bixbyite Sc₂O₃, by charge", "Local modes of F_O–H_i(-1) across hosts"], "method": "Every value is calculated by DFT, and not measured, in the plane-wave PAW program VASP 6.6.1, and is in the meta-GGA r²SCAN unless it's under another method's name. The cell has 160 sites, on the lattice of r²SCAN in our DFT code, with one mean-value k-point, a cutoff of 500 eV and the PAW files F_GW_new, H_GW, O_GW_new and Sc_sv_GW. Its charge has a uniform background, and its forces no correction for that. Each run began with a rough one in PBEsol, from neutral atoms, whose mismatch in charge can set off a BRMIX warning there. The form and spin that it starts from were the lowest at this charge in HSE06, in a search of many sites, shapes and spins in our DFT code, on an earlier build, in which this charge is stable for some Fermi levels. That leaves out states whose carrier spreads into the host's bands. Such a search misses a lower form in about 4% of cases. r²SCAN relaxed that start, and moved each light atom (H#1 and F#2) by ±0.02 Å along three axes. The other force constants began as the perfect supercell's in r²SCAN, with guessed springs for new bonds. Those that a local mode needs were then calculated, by further moves along it, until at least 95% of it lay along calculated moves. That analysis is by our own code. To compare methods, r²SCAN, the screened hybrid HSE06 and the GGAs PBEsol and RPBE were each set to relax the defect in a cell of 80 sites with one k-point, and to move it there along the highest of those modes, up to three (only the highest of a degenerate set), allowing for a small change in their shape. All keep that one lattice. Each method's own would change its values. There is no dispersion term, spin–orbit coupling, temperature or zero-point expansion of the lattice.", "lab_check": "For modes of H, r²SCAN passed a check against 43 measured lines, mostly stretches, in Si, Ge, III–V and II–VI compounds and oxides. Taking the anharmonic fundamental where one is given, it was 3.3% off on average and 12% at worst, and its changes between defects in one host were 15% off, with the right sign in all 61 that were over 3%. Ten of those stretches have only a harmonic value, which was 5% too high on average. With the same anharmonic shifts, HSE06 was about 4% off (mostly too high), PBEsol 6% (mostly too low) and RPBE 3%. For modes of heavier atoms, r²SCAN passed a check against 45 measured lines in semiconductors, with none in an oxide. It found no mode for one. Its harmonic values of the rest were 2.0% off on average and 9% at worst, and its changes between defects in one host were 8% off, with the right sign in 269 of the 270 that were over 3%. HSE06 was about 2% off, and PBEsol and RPBE 3 to 4% too low. Over both H and heavier atoms, 45 isotope shifts were 4.6% off. Most of the measured lines were read in abstracts, reviews and tables, and no mode in a gap of the host's bands was among them.", "known_error": "Most defects' modes in such crystals differ by under 3% between this cell and a smaller one. But among those for which the smaller was given up, as here, they differed by up to 15%, and no cell larger than this one was tried. Harder PAW files at 950 eV changed 115 defects' modes by 0.5% on average and 7% at most. Moving every atom changed three defects' by at most 0.2%. A mode near a band's edge can count as local in one cell and not in another, and one can be missed if it's weakly localised, above all in a gap, or if it lies mostly on a displaced neighbour. Under 1,000 cm⁻¹ HSE06's values, which come from its forces, are now and then rough. ", "definitions": "A local mode here lies outside the perfect crystal's phonon bands (over 1% above their top, or in a gap and 2.5% clear of them), and has at least 30% of its kinetic energy on the light atoms and their neighbours. The defect's other atoms may have modes of their own, which are given apart, and only where they were calculated and lie over 2% above the bands. The point group is that of the atoms within about 3 Å of the defect, to 0.05 Å. Modes that it makes degenerate are given as one, at their mean, since the cell's shape and its k-points can split them, and can lower the point group too. Wavenumbers are harmonic unless they're called anharmonic, and are for each element's commonest isotope. Whether a mode shows in infrared absorption or Raman scattering isn't calculated. A light atom's force constants and own wavenumbers are with every other atom held, along its three principal axes, and aren't lines of a spectrum. Its quartiles are those of the wavenumbers among which its kinetic energy along that axis is shared once all atoms move. Inside the host's bands these are rough, since they rest mostly on the perfect crystal's force constants, and are no sharp lines. A small v is a vacancy.", "notes": ["In the search this charge was stable over less than 0.15 eV of Fermi levels in HSE06 and not stable in r²SCAN, so it may not occur in equilibrium.", "A smaller cell, of 80 sites, was tried first and given up. A light atom's bond came out 1.8% off the search's."], "structure_in_r²SCAN": {"shape": "One H lies between the sites, with 4 Sc at 1.96 to 2.30 Å and 3 O at 2.31 to 2.34 Å. One F lies on a 4-fold site of O, with 4 Sc at 2.17 to 2.44 Å and 5 O at 2.69 to 2.78 Å. Those two atoms are 4.31 Å apart.", "point_group": "C1", "atoms_Å": {"H#1": "0.000 0.000 0.000", "F#2": "-2.702 2.628 2.095", "Sc#3": "-1.212 0.875 1.272", "Sc#4": "1.341 -1.290 0.973", "Sc#5": "0.958 1.360 -1.315", "Sc#6": "-4.308 3.583 0.992", "Sc#7": "-3.916 1.360 3.537", "Sc#8": "-1.269 3.451 3.661", "Sc#9": "-1.337 -1.314 -1.335", "O#10": "2.244 -0.088 -0.550", "O#11": "-0.563 2.260 -0.123", "O#12": "-0.101 -0.559 2.270", "O#13": "-0.128 -2.412 -0.002", "O#14": "-0.014 -0.092 -2.433", "O#15": "-2.447 0.018 -0.135", "O#16": "-5.344 2.138 2.205"}, "largest_force_left_eV/Å": 0.008}, "electrons_in_r²SCAN": {"net_spin_μB": 1, "moments_in_the_atoms'_spheres_μB": {"Sc#8": 0.16}, "least_gap_within_one_spin_at_the_k_point_eV": 0.68, "energies_of_other_net_spins_above_it_unrelaxed_with_80_sites_and_one_k_point_eV": {"3 μB": 4.24}}, "top_of_the_host's_phonon_bands_in_r²SCAN": "703 cm⁻¹, from the force constants of a perfect cell of 160 sites. Those lack the long-range field of the longest longitudinal optical waves, which may lie higher, or in a gap. Without that field a gap among the optical bands can also close, and a mode in it then isn't listed.", "local_modes": [{"r²SCAN_wavenumber_cm⁻¹": 1406, "degeneracy": 1, "lies": "100% above the host's phonon bands", "shares_of_its_kinetic_energy": {"H#1": 0.98}, "moves_for_a_longest_of_1": {"H#1": "0.74 -0.42 -0.52"}, "changes_of_bonds_with_those_moves": {"H#1–Sc#3": 0.99, "H#1–Sc#4": -0.49, "H#1–Sc#5": -0.39, "H#1–Sc#9": -0.11, "H#1–O#10": -0.88, "H#1–O#11": 0.57, "H#1–O#12": 0.44, "H#1–O#13": -0.39, "H#1–O#14": -0.54, "H#1–O#15": 0.72}, "direction_of_H#1's_move": "13° from a ⟨111⟩ direction", "isotopes_in_r²SCAN": [{"change": "D in place of H at H#1", "wavenumber_cm⁻¹": 1006, "shift_cm⁻¹": -400.0, "ratio_of_H's_to_D's": 1.397}], "by_method_with_80_sites_and_one_k_point_cm⁻¹": {"r²SCAN": 1429, "HSE06": 1450, "PBEsol": 1360, "RPBE": 1404}, "methods'_range_as_%_of_their_mean": 6.3}, {"r²SCAN_wavenumber_cm⁻¹": 1253, "degeneracy": 1, "lies": "78% above the host's phonon bands", "shares_of_its_kinetic_energy": {"H#1": 0.97}, "moves_for_a_longest_of_1": {"H#1": "-0.07 0.72 -0.69"}, "changes_of_bonds_with_those_moves": {"H#1–Sc#4": 0.81, "H#1–Sc#5": -0.86, "H#1–O#11": -0.77, "H#1–O#12": 0.86, "H#1–O#13": 0.73, "H#1–O#14": -0.68, "H#1–O#15": -0.12}, "direction_of_H#1's_move": "4° from a ⟨110⟩ direction", "isotopes_in_r²SCAN": [{"change": "D in place of H at H#1", "wavenumber_cm⁻¹": 902, "shift_cm⁻¹": -350.5, "ratio_of_H's_to_D's": 1.389}], "by_method_with_80_sites_and_one_k_point_cm⁻¹": {"r²SCAN": 1284, "HSE06": 1303, "PBEsol": 1219, "RPBE": 1261}, "methods'_range_as_%_of_their_mean": 6.7}, {"r²SCAN_wavenumber_cm⁻¹": 933, "degeneracy": 1, "lies": "33% above the host's phonon bands", "shares_of_its_kinetic_energy": {"H#1": 0.87, "O#10": 0.02, "O#15": 0.02}, "moves_for_a_longest_of_1": {"H#1": "0.67 0.55 0.50"}, "changes_of_bonds_with_those_moves": {"H#1–Sc#3": -0.16, "H#1–Sc#4": -0.32, "H#1–Sc#5": -0.34, "H#1–Sc#9": 0.99, "H#1–O#10": -0.54, "H#1–O#11": -0.37, "H#1–O#12": -0.36, "H#1–O#13": 0.61, "H#1–O#14": 0.55, "H#1–O#15": 0.73}, "direction_of_H#1's_move": "7° from a ⟨111⟩ direction", "isotopes_in_r²SCAN": [{"change": "D in place of H at H#1", "no_value": "It then mixes with other modes, or no longer counts as local."}], "by_method_with_80_sites_and_one_k_point_cm⁻¹": {"r²SCAN": 912, "HSE06": 930, "PBEsol": 899, "RPBE": 891}, "methods'_range_as_%_of_their_mean": 4.3}], "light_atoms_in_r²SCAN": [{"atom": "H#1", "neighbours_Å": {"Sc#3": 1.963, "Sc#4": 2.1, "Sc#5": 2.121, "Sc#9": 2.302, "O#10": 2.312, "O#11": 2.332, "O#12": 2.34, "O#13": 2.415, "O#14": 2.435, "O#15": 2.451}, "principal_axes": [{"axis": "0.74 -0.43 -0.52", "force_constant_eV/Å²": 7.2, "own_wavenumber_cm⁻¹": 1394, "quartiles_cm⁻¹": [1410, 1410, 1410]}, {"axis": "0.07 -0.72 0.69", "force_constant_eV/Å²": 5.67, "own_wavenumber_cm⁻¹": 1237, "quartiles_cm⁻¹": [1250, 1250, 1250]}, {"axis": "0.67 0.55 0.50", "force_constant_eV/Å²": 2.9, "own_wavenumber_cm⁻¹": 884, "quartiles_cm⁻¹": [930, 930, 930]}], "harmonic_zero_point_energy_saved_by_D_meV": 63}, {"atom": "F#2", "neighbours_Å": {"Sc#6": 2.17, "Sc#7": 2.272, "Sc#8": 2.276, "Sc#3": 2.444, "O#16": 2.69}, "principal_axes": [{"axis": "-0.77 0.30 -0.57", "force_constant_eV/Å²": 9.09, "own_wavenumber_cm⁻¹": 361, "quartiles_cm⁻¹": [300, 340, 400]}, {"axis": "0.61 0.60 -0.51", "force_constant_eV/Å²": 6.21, "own_wavenumber_cm⁻¹": 298, "quartiles_cm⁻¹": [260, 270, 280]}, {"axis": "-0.19 0.74 0.65", "force_constant_eV/Å²": 3.03, "own_wavenumber_cm⁻¹": 208, "quartiles_cm⁻¹": [160, 180, 210]}]}], "bonds_by_method_with_80_sites_and_one_k_point_Å": {"H#1–Sc#3": {"r²SCAN": 1.956, "HSE06": 1.954, "PBEsol": 1.97, "RPBE": 1.96}, "F#2–Sc#6": {"r²SCAN": 2.183, "HSE06": 2.182, "PBEsol": 2.181, "RPBE": 2.181}}, "host_crystal": {"primitive_cell_Å": ["4.9169 4.9169 4.9169", "4.9169 -4.9169 -4.9169", "-4.9169 4.9169 -4.9169"], "supercell_matrices": {"160 sites": [[1, 2, 1], [-2, -1, -1], [-1, 0, 1]], "80 sites": [[1, 0, 1], [0, 1, 1], [-1, -1, 0]]}}, "run_times": ["r²SCAN relaxation, force constants and local modes, in VASP, in the small cell (81 atoms): 4,433 s on 16 vCPUs (Intel Xeon).", "r²SCAN relaxation, force constants and local modes, in VASP, in the main cell (161 atoms): 15,578 s on 32 vCPUs (AMD EPYC).", "r²SCAN relaxation and displacements, in VASP, in the small cell (81 atoms): 3,847 s on 16 vCPUs (AMD EPYC).", "HSE06 relaxation and displacements, in VASP, in the small cell (81 atoms): 8,117 s on 32 vCPUs (AMD EPYC).", "PBEsol relaxation and displacements, in VASP, in the small cell (81 atoms): 2,203 s on 16 vCPUs (AMD EPYC).", "RPBE relaxation and displacements, in VASP, in the small cell (81 atoms): 1,962 s on 16 vCPUs (AMD EPYC).", "r²SCAN single point at another spin, in VASP, in the small cell (81 atoms): 364 s on 16 vCPUs (AMD EPYC)."]}